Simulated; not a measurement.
{"formula": "LiZrP", "space_group": "I4/mmm", "property": "plasma frequency and Fermi velocity", "method": {"name": "r²SCAN", "program": "The DFT code and BoltzTraP2 26.3.1", "known_error": "In our tests on 28 metals, its plasma frequencies missed the measured ones by 13% in the median and were mostly too high, most of all in the magnets Fe and FeSn, at 1.7 and 2.6 times the measured."}, "notes": ["BoltzTraP2 interpolated the bands from 212 irreducible k-points. The sums over the Fermi surface are at 300 K, without spin–orbit coupling. The plasma frequency is Drude's, unscreened. All electrons are taken to have one mean free path λ, which isn't calculated. Correlations that make electrons heavier are left out."], "values": {"plasma_frequency_eV": 3.89, "rms_fermi_velocity_1e5_m_per_s": 4.8, "resistivity_times_mean_free_path_1e-16_ohm_m2": 17.1, "lowest_plasma_frequency_eV": 3.07, "highest_plasma_frequency_eV": 4.24, "resistivity_times_mean_free_path_along_best_axis_1e-16_ohm_m2": 14.1, "resistivity_times_mean_free_path_along_worst_axis_1e-16_ohm_m2": 29.9}, "structure": {"cell": {"a": 3.67, "c": 14.254}, "sites": [["Li", "4c", 0, 0.5, 0], ["Zr", "4e", 0, 0, 0.1786], ["P", "4e", 0, 0, 0.3695]], "relaxed_in": "r²SCAN", "starting_structure": "a guess, made by putting other elements into another crystal's structure, and relaxing or resizing it with learned potentials"}, "ground_state": {"method": "r²SCAN", "program": "dft", "energy_above_hull_meV_per_atom": 0, "magnetic_order": "none"}, "notes_on_the_results": {"notes": ["The plasma frequency is 4.24 eV in the ab plane and 3.07 along c, with a root mean square of 3.89. On their own k-mesh, these sums have 0.40 states per eV and atom at the Fermi level.", "The resistivity times λ is 14.1 × 10⁻¹⁶ Ω m² in the ab plane and 29.9 along c, with a harmonic mean of 17.1."]}, "run_times": {"this_property": ["r²SCAN single point with band energies, 3 runs (6 atoms, 512 k-points): from 12 s (bands at 87 k-points) to 19 s (bands at 320 k-points) on 4 vCPUs (Intel Xeon), summing to 48 s.", "BoltzTraP2, band interpolation and Boltzmann transport, 2 runs (6 atoms): 6 s (4 bands, 212 irreducible k-points) and 7 s (3 bands, 87 irreducible k-points) on 4 vCPUs (AMD EPYC).", "Together these used 4.1 vCPU-minutes."]}}